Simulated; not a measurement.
{"material": "I-42d AgInS₂(101) on Pna2₁ ZnCl₂(010)", "family": "junctions of semiconductors and insulators", "design": {"substrate": "ZnCl2", "film": "AgInS2", "fit": 1}, "method": "One abrupt interface between two stoichiometric slabs in vacuum, at 0 K, with the film strained to the substrate. Each crystal was relaxed beforehand in r²SCAN+rVV10 in VASP. The learned potential PET-MAD ranked its faces and endings, and with D3 chose the arrangement, and but for a ferromagnet set the film's thinning and inner displacements and each slab's far face, which DFT holds as they are. r²SCAN+rVV10 in our DFT code (PAW, 480 eV, dipole correction) relaxed up to 6 Å on each side of the interface, and the same atoms of each slab alone, for up to three pairs of endings. The values are those of the pair with the highest work of separation less what its two cuts cost in the potential. Band edges are those of the unstrained bulk crystals in HSE06, plus any spin–orbit shift from r²SCAN in VASP, lined up by the atoms' potentials in each slab's middle, and followed to the interface along any field there.", "check_against_measurements": {"summary": "The valence offsets were compared with published measurements on 103 pairs, whatever face was measured, and the conduction offsets on 40, many of them derived from measured gaps. They were 0.91 and 0.93 eV off (root mean square). Half of the valence offsets were within 0.38 eV, but 19 missed by over 1 eV, and the worst by 3.9 eV. Sorted afterwards, those with a face that is said to be made neutral by a partly filled plane, or with a warning of a field, did no better than predicting no change, and those with a gap of over 6 eV were about 1.2 eV off. The work and the dipole are unchecked. About a fifth of the library was added after this comparison: most of its magnets, ordered alloys and semimetals, every crystal of over 24 atoms, and those with Pr, Nd or a noble gas.", "properties": {"valence offset": {"bar": "missed, with a mean error in a change of 0.92 eV, against a bar of 0.35 and 1.76 for predicting no change", "least_change_taken_as_resolved": "0.95 eV"}, "conduction offset": {"bar": "missed, with a mean error in a change of 0.70 eV, against a bar of 0.35 and 1.42 for predicting no change", "least_change_taken_as_resolved": "0.95 eV"}}}, "warnings": ["Nothing tests whether the two crystals would react, or whether this interface could be grown. Other faces, endings or oxygen contents can give very different values."], "caution": "Some of these results are doubtful; see the notes after them.", "substrate": {"formula": "ZnCl2", "space_group": "Pna2_1", "lattice_lengths_A": [6.367, 7.531, 6.056], "face": "(010)", "cells_in_the_ending": 1, "outer_planes_before_relaxing": "ZnCl₂, ZnCl₂ at 1.9 Å", "hse06_gap_eV": 5.57, "spin_orbit_coupling_included": true, "bare_ionisation_energy_eV": 9.11, "bare_electron_affinity_eV": 3.55}, "film": {"formula": "AgInS2", "space_group": "I-42d", "lattice_lengths_A": [5.877, 5.877, 11.228], "face": "(101)", "cells_in_the_ending": 1, "outer_planes_before_relaxing": "S, In at 0.6 Å, S at 1.2 Å, In at 1.9 Å", "hse06_gap_eV": 1.45, "spin_orbit_coupling_included": true, "bare_ionisation_energy_eV": 6.43, "bare_electron_affinity_eV": 4.98}, "fit": "2 cells of AgInS₂(101) on 2 of ZnCl₂(010), with [010] along [001], in 77.1 Å² and 140 atoms; the film is strained by +3.0% and +0.5% in the plane and −2.5% along its normal", "values": {"valence_offset_eV": 2.35, "conduction_offset_eV": -1.76, "work_of_separation_J_per_m2": 0.66, "shortest_distance_across_A": 2.23, "interface_dipole_eV": -0.33, "alignment": "straddling (type I), with the lower conduction edge in AgInS₂ and the higher valence edge in AgInS₂"}, "standard_errors": {"work_of_separation_J_per_m2": 0.02, "valence_offset_eV": 0.21, "conduction_offset_eV": 0.21, "interface_dipole_eV": 0.19, "shortest_distance_across_A": 0.03}, "definitions": {"valence_offset_eV": "The film's valence edge less the substrate's.", "conduction_offset_eV": "The film's conduction edge less the substrate's.", "work_of_separation_J_per_m2": "The energy to part the interface into two relaxed slabs, with the film still strained.", "shortest_distance_across_A": "The shortest distance between an atom of the substrate and one of the film.", "interface_dipole_eV": "How far joining raises the film's levels against the substrate's, from where a common vacuum level puts them.", "standard_errors": "Rough allowances for tied endings, a field in a slab or charge in r²SCAN's bands. They aren't statistical, and leave out the method's own error."}, "search": ["the learned potential PET-MAD, with D3's dispersion, relaxed 128 placings of 4 pairs of endings, and has a work of separation of 0.60 J/m² for this one", "ZnCl₂ ends, before relaxing and in one cell of its face, in ZnCl₂, ZnCl₂ at 1.9 Å", "AgInS₂ ends, before relaxing and in one cell of its face, in S, In at 0.6 Å, S at 1.2 Å, In at 1.9 Å"], "other_endings": ["in the same DFT with ZnCl₂ ending in another arrangement of the same planes, which ranks 0.03 J/m² behind: valence offset +1.93 eV, conduction offset −2.18 eV, dipole −0.72 eV and work of separation 0.61 J/m²", "in the same DFT with ZnCl₂ ending in another arrangement of the same planes and AgInS₂ ending in Ag, S at 0.7 Å, Ag at 1.3 Å, S at 2.0 Å, which ranks 0.12 J/m² behind: valence offset +1.89 eV, conduction offset −2.22 eV, dipole −0.93 eV and work of separation 0.52 J/m²", "another pair of endings ties with the first, in this ranking or in the potential's alone, so its values could have come first"], "bonding": "shortest distance across 2.23 Å (S–Zn, the film's atom first); contacts within 1.17 times their covalent radii and 0.7 Å of both atoms' shortest: S–Zn 3.9 per nm² at 2.23–2.33 Å, In–Cl 3.9 per nm² at 2.51–2.80 Å", "structure": {"cell_A": [[6.056, 0.0, 0.0], [0.0, 12.735, 0.0], [0.0, 0.0, 57.6]], "symbols": "Zn Cl Cl Cl Cl Zn Zn Cl Cl Cl Cl Zn Zn Cl Cl Cl Cl Zn Zn Cl Cl Cl Cl Zn Zn Cl Cl Cl Cl Zn Zn Cl Cl Cl Cl Zn Zn Cl Cl Cl Cl Zn Zn Cl Cl Cl Cl Zn Zn Cl Cl Cl Cl Zn Zn Cl Cl Cl Cl Zn Ag S Ag S In S In S Ag S Ag S In S In S Ag S Ag S In S In S Ag S Ag S In S In S Ag S Ag S In S In S Ag S Ag S In S In S Ag S Ag S In S In S Ag S Ag S In S In S Ag S Ag S In S In S Ag S Ag S In S In S", "substrate_atoms": 60, "positions_from_the_learned_potential_A": [[2.58, 3.92, 7.85], [0.79, 3.21, 7.01], [3.71, 5.82, 7.54], [3.83, 2.72, 9.32], [0.76, 0.4, 9.4], [3.04, 0.62, 9.39], [0.0, 5.83, 11.32], [3.79, 5.94, 11.28], [0.75, 3.69, 11.34], [0.75, 0.51, 13.19], [3.77, 2.72, 13.2], [6.04, 2.64, 13.21], [3.02, 3.72, 15.09], [0.74, 3.65, 15.11], [3.78, 5.86, 15.11], [3.78, 2.67, 16.96], [0.74, 0.46, 16.97], [3.02, 0.54, 16.98], [6.04, 5.83, 18.86], [3.77, 5.9, 18.87], [0.75, 3.69, 18.88], [0.71, 0.42, 20.79], [3.77, 2.64, 20.63], [6.05, 2.56, 20.68], [3.06, 3.84, 22.4], [0.8, 3.76, 22.39], [3.78, 5.99, 22.61], [3.96, 2.86, 24.25], [0.88, 1.8, 25.14], [2.51, 0.31, 25.81], [2.58, 10.28, 7.85], [0.79, 9.58, 7.01], [3.71, 12.19, 7.54], [3.83, 9.09, 9.32], [0.76, 6.77, 9.4], [3.04, 6.98, 9.39], [0.0, 12.2, 11.32], [3.79, 12.31, 11.28], [0.75, 10.05, 11.34], [0.75, 6.88, 13.19], [3.77, 9.09, 13.2], [6.04, 9.01, 13.21], [3.02, 10.09, 15.09], [0.74, 10.02, 15.11], [3.78, 12.22, 15.11], [3.78, 9.04, 16.96], [0.74, 6.83, 16.97], [3.02, 6.91, 16.98], [6.04, 12.2, 18.86], [3.77, 12.27, 18.87], [0.75, 10.06, 18.88], [0.72, 6.95, 20.72], [3.88, 9.44, 21.19], [0.1, 9.13, 20.85], [3.07, 10.12, 23.2], [0.82, 9.96, 22.87], [3.7, 12.15, 23.98], [3.54, 8.65, 25.0], [1.07, 5.42, 25.1], [3.21, 5.95, 24.78], [5.26, 6.8, 49.99], [0.46, 1.87, 50.59], [2.02, 3.21, 49.21], [0.95, 5.59, 48.95], [5.44, 1.24, 48.5], [3.99, 3.14, 47.73], [5.35, 5.13, 47.14], [3.82, 6.97, 46.53], [2.27, 2.57, 45.89], [0.74, 4.5, 45.23], [2.27, 6.42, 44.56], [3.84, 2.05, 43.93], [5.34, 3.93, 43.31], [3.93, 5.87, 42.69], [2.31, 1.45, 42.08], [0.81, 3.32, 41.45], [2.27, 5.31, 40.81], [3.77, 0.87, 40.16], [5.3, 2.79, 39.48], [3.84, 4.79, 38.85], [5.34, 6.67, 38.23], [0.9, 2.24, 37.61], [2.31, 4.19, 37.0], [0.81, 6.06, 36.37], [5.3, 1.68, 35.73], [3.77, 3.61, 35.08], [5.3, 5.53, 34.4], [0.82, 1.16, 33.77], [2.31, 3.04, 33.15], [0.9, 4.98, 32.53], [2.31, 6.93, 31.92], [3.88, 2.46, 31.3], [5.46, 4.42, 30.5], [3.65, 6.16, 30.04], [2.42, 1.84, 29.32], [0.8, 3.64, 28.52], [2.18, 5.64, 28.03], [3.98, 1.22, 27.36], [5.39, 3.26, 26.48], [4.29, 5.52, 26.7], [2.23, 0.44, 49.99], [3.49, 8.24, 50.59], [5.05, 9.58, 49.21], [3.98, 11.96, 48.95], [2.41, 7.61, 48.5], [0.96, 9.51, 47.73], [2.32, 11.5, 47.14], [0.79, 0.61, 46.53], [5.3, 8.94, 45.89], [3.77, 10.87, 45.23], [5.3, 0.05, 44.56], [0.82, 8.42, 43.93], [2.31, 10.3, 43.31], [0.9, 12.24, 42.69], [5.34, 7.82, 42.08], [3.84, 9.69, 41.45], [5.3, 11.68, 40.81], [0.74, 7.24, 40.16], [2.27, 9.16, 39.48], [0.82, 11.16, 38.85], [2.31, 0.3, 38.23], [3.93, 8.61, 37.61], [5.34, 10.56, 37.0], [3.84, 12.43, 36.37], [2.27, 8.05, 35.73], [0.74, 9.98, 35.08], [2.27, 11.9, 34.4], [3.84, 7.53, 33.77], [5.34, 9.41, 33.15], [3.93, 11.35, 32.53], [5.34, 0.56, 31.92], [0.87, 8.85, 31.33], [2.35, 10.81, 30.57], [0.76, 12.72, 30.0], [5.3, 7.95, 29.58], [4.07, 10.15, 28.77], [5.48, 12.06, 28.03], [0.86, 7.66, 27.62], [2.35, 9.47, 27.18], [1.01, 11.32, 26.27]], "relaxed_positions_A": [[2.58, 3.92, 7.85], [0.79, 3.21, 7.01], [3.71, 5.82, 7.54], [3.83, 2.72, 9.32], [0.76, 0.4, 9.4], [3.04, 0.62, 9.39], [0.0, 5.83, 11.32], [3.79, 5.94, 11.28], [0.75, 3.69, 11.34], [0.75, 0.51, 13.19], [3.77, 2.72, 13.2], [6.04, 2.64, 13.21], [3.02, 3.72, 15.09], [0.74, 3.65, 15.11], [3.78, 5.86, 15.11], [3.78, 2.67, 16.96], [0.74, 0.46, 16.97], [3.02, 0.54, 16.98], [6.04, 5.83, 18.86], [3.77, 5.9, 18.87], [0.75, 3.69, 18.88], [0.7, 0.42, 20.79], [3.73, 2.61, 20.5], [5.99, 2.54, 20.65], [2.98, 3.87, 22.18], [0.72, 3.76, 22.34], [3.61, 6.0, 22.66], [3.84, 2.98, 24.15], [0.82, 1.77, 25.15], [2.53, 0.33, 25.82], [2.58, 10.28, 7.85], [0.79, 9.58, 7.01], [3.71, 12.19, 7.54], [3.83, 9.09, 9.32], [0.76, 6.77, 9.4], [3.04, 6.98, 9.39], [0.0, 12.2, 11.32], [3.79, 12.31, 11.28], [0.75, 10.05, 11.34], [0.75, 6.88, 13.19], [3.77, 9.09, 13.2], [6.04, 9.01, 13.21], [3.02, 10.09, 15.09], [0.74, 10.02, 15.11], [3.78, 12.22, 15.11], [3.78, 9.04, 16.96], [0.74, 6.83, 16.97], [3.02, 6.91, 16.98], [6.04, 12.2, 18.86], [3.77, 12.27, 18.87], [0.75, 10.06, 18.88], [0.69, 6.96, 20.72], [3.9, 9.48, 21.21], [0.1, 9.15, 20.88], [3.1, 10.17, 23.25], [0.84, 10.0, 22.87], [3.65, 12.27, 23.91], [3.66, 8.81, 25.03], [0.95, 5.22, 25.15], [3.17, 5.22, 24.76], [5.31, 6.84, 50.04], [0.5, 1.9, 50.63], [2.07, 3.25, 49.26], [1.0, 5.63, 49.0], [5.48, 1.28, 48.55], [4.03, 3.17, 47.78], [5.39, 5.17, 47.18], [3.87, 7.01, 46.58], [2.32, 2.61, 45.94], [0.79, 4.54, 45.28], [2.32, 6.46, 44.61], [3.89, 2.09, 43.98], [5.39, 3.97, 43.36], [3.97, 5.91, 42.74], [2.36, 1.49, 42.13], [0.86, 3.36, 41.5], [2.32, 5.35, 40.86], [3.81, 0.91, 40.2], [5.35, 2.83, 39.53], [3.89, 4.83, 38.9], [5.39, 6.71, 38.28], [0.95, 2.28, 37.66], [2.36, 4.23, 37.05], [0.86, 6.1, 36.42], [5.35, 1.72, 35.78], [3.81, 3.65, 35.12], [5.35, 5.57, 34.45], [0.86, 1.2, 33.82], [2.36, 3.08, 33.2], [0.95, 5.02, 32.58], [2.36, 6.96, 31.97], [3.9, 2.47, 31.34], [5.47, 4.42, 30.61], [3.76, 6.25, 30.1], [2.51, 1.76, 29.33], [0.9, 3.67, 28.68], [2.25, 5.68, 28.17], [4.03, 1.26, 27.34], [5.58, 3.33, 26.63], [4.25, 5.46, 26.71], [2.28, 0.47, 50.04], [3.53, 8.27, 50.63], [5.1, 9.61, 49.26], [4.03, 11.99, 49.0], [2.46, 7.64, 48.55], [1.01, 9.54, 47.78], [2.37, 11.53, 47.18], [0.84, 0.64, 46.58], [5.35, 8.98, 45.94], [3.81, 10.91, 45.28], [5.35, 0.09, 44.61], [0.86, 8.46, 43.98], [2.36, 10.34, 43.36], [0.95, 12.28, 42.74], [5.39, 7.85, 42.13], [3.88, 9.73, 41.5], [5.35, 11.71, 40.86], [0.79, 7.28, 40.2], [2.32, 9.2, 39.53], [0.86, 11.19, 38.9], [2.36, 0.34, 38.28], [3.97, 8.65, 37.66], [5.39, 10.59, 37.05], [3.88, 12.46, 36.42], [2.32, 8.09, 35.78], [0.79, 10.02, 35.12], [2.32, 11.93, 34.45], [3.89, 7.57, 33.82], [5.39, 9.45, 33.2], [3.97, 11.39, 32.58], [5.39, 0.6, 31.97], [0.89, 8.86, 31.36], [2.37, 10.84, 30.64], [0.78, 12.73, 30.02], [5.38, 8.05, 29.49], [4.05, 10.19, 28.79], [5.49, 12.08, 28.06], [0.9, 7.64, 27.55], [2.39, 9.48, 27.14], [1.04, 11.35, 26.29]], "largest_force_eV_per_A": 0.051}, "notes_on_the_results": {"known_limit": "The crystals have begun to react or mix, which the values include, where atoms have lost at least half of their shortest bonds to their own crystal and are bonded to the other: 1 Cl of ZnCl₂ (from Zn to In). Where a line on other endings gives only their values, their warnings weren't printed. Such an ending may have a field, charge in its bands, next to no gap or rearranged atoms, as about half of those in a test of junctions did. Our DFT code often warns that a k-mesh, which is shifted off Γ, lacks the crystal's symmetry. For 107 bulk crystals with that warning, the HSE06 gaps were within 0.1 eV of VASP's. Its effect on the slabs is untested.", "warnings": ["The interface has rearranged, moving an atom of Cl in ZnCl₂ by 1.8 Å. The work includes that, and another search could end elsewhere."]}, "run_times": ["structure search with the learned potential PET-MAD and D3 (140 atoms): 474 s on 16 vCPUs (AMD EPYC).", "r²SCAN+rVV10 potentials and edges of a bulk crystal in our DFT code, 2 runs (8 to 12 atoms): 7 s each on 16 vCPUs (AMD EPYC).", "HSE06 band edges of a bulk crystal in our DFT code, 2 runs (8 to 12 atoms): 11 to 20 s each on 16 vCPUs (AMD EPYC).", "r²SCAN+rVV10 relaxation of a slab in our DFT code, 7 runs (60 to 140 atoms): 31 to 417 s each on 16 vCPUs (AMD EPYC).", "r²SCAN+rVV10 single point of a slab in our DFT code, 7 runs (60 to 140 atoms): 40 to 442 s each on 16 vCPUs (AMD EPYC, Intel Xeon)."]}